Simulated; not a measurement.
{"property": "nucleation of a metal on a surface: a small cluster", "metal": "Ta", "atoms": 2, "substrate": "bare InP(110)", "series": ["Ta clusters on bare InP(110), by the number of atoms", "Clusters of 2 atoms on bare InP(110), by the metal", "Clusters of 2 Ta atoms, by the substrate"], "slab": "The slab was cut from the bulk crystal, with 5 atomic layers and a bare, relaxed back. The lowest 2 are held. Its cell has 60 atoms.", "method": "Plane-wave PAW DFT, with a dipole correction, a 2×2 k-mesh shifted off Γ and 0.03 eV of Gaussian smearing, from which the energies are extrapolated to none. r²SCAN+rVV10 (cutoff 450 eV) chose the structures. PBEsol (420 eV) and rev-vdW-DF2 (420 eV) relaxed those again wherever they give a value, with no wider search. All are on r²SCAN+rVV10's lattice. HSE06+D3(BJ) (420 eV) gives single points on r²SCAN+rVV10's structures. In the DFT code each final energy had a search for lower electronic states with collinear spins, which doesn't try every magnetic order. There is no spin–orbit, zero-point or thermal term, and no vibrations were calculated. The free atom is in each method's lowest state, which needn't be the real atom's.", "search": "The learned potentials PET-MAD-S v1.6.0 and PET-OMat-S v1.0.0 (with D3) and a third one relaxed 430 random, grown and altered starts, and any that split or came within 4.3 Å of its periodic image was dropped. r²SCAN+rVV10 at 450 eV on a 1×1 k-mesh shifted off Γ began to relax 8 of their low structures, and went on with 3, of which 1 had the full settings. A potential also chose some of the relaxations' steps, but every structure here ends on DFT's own forces (at most 0.06 eV/Å, or 0.08 in the other relaxed methods). In rev-vdW-DF2 the lone adatom is a lower one, at another site or spin than the one that is printed, from a separate search for its diffusion in the same cell. The clusters had no such search, so that is left out of the agreement on the binding's sign.", "definitions": "On the learned potentials most of this metal's clusters break bonds of this surface, so flat and heaped ones aren't compared. The energies are of the lowest structure that was met by relaxing clusters onto the surface, and include any reaction, so the binding against free atoms is only a lower bound. A positive binding is a gain.", "known_errors": "This method missed our own marks against measurements. In r²SCAN+rVV10, dimers' binding on metals had a median error of 47% (0.09 eV; always guessing the measured median gives 34%), too strong in 6 of 14, with the right sign in 10 of 11 changes over 0.1 eV. Lone atoms' binding, nearly all on metals, had a median error of 26% (0.53 eV; always guessing the measured median gives 15%), too strong in 21 of 26, with the right sign in 48 of 62 changes over 0.1 eV. Whether the flat cluster of six is the lower gave the observed wetting in 50 of 59 pairs, and wrongly said 'wets' in 9 and 'does not wet' in 0, while guessing that metals alone are wetted gets 50. No nitride, silica or passivated face was among these. A search of twice the effort from another seed, on 5 random pairs of this sort, ended over 0.1 eV lower for 3 of 10 structures and as much higher for 1 (by at most 0.6 eV, or 4% of that one's binding against free atoms).", "doubts": ["Some of these results are doubtful; see the notes after them."], "energies_eV": {"binding per atom, against lone adatoms": {"r²SCAN+rVV10": 0.75, "rev-vdW-DF2": 0.83, "HSE06+D3(BJ)": 0.75}, "energy per atom over the bulk metal": {"r²SCAN+rVV10": 1.61, "PBEsol": 1.45, "rev-vdW-DF2": 1.35}, "binding per atom, against free atoms": {"r²SCAN+rVV10": 6.69, "PBEsol": 7.48, "rev-vdW-DF2": 6.91, "HSE06+D3(BJ)": 6.57}}, "agreement_on_the_sign": {"binding per atom, against lone adatoms": "all 2 methods agree"}, "structures_in_r²SCAN+rVV10": {"surface_cell_ang": [[12.49, 0.0], [0.0, 11.77]], "lowest": {"shape": "a line", "distances_between_neighbours_ang": [3.01], "each_atom's_nearest_in_the_slab_ang": ["P 2.37, P 2.38, P 2.48", "P 2.39, P 2.45, P 2.48, P 2.54"], "heights_over_the_clean_slab's_highest_atom_but_H_ang": [-0.36, -0.64], "slab_bonds_parted": {"In–P": 4}, "largest_move_of_a_slab_atom_but_H_ang": 2.98, "bader_charge_e": 2.48, "atoms'_Hirshfeld_moments_muB": [0.0, 0.0], "moment_of_the_cell_muB": 0.0, "highest_filled_and_lowest_empty_level_on_the_mesh_from_the_vacuum_eV": [-4.85, -4.12], "binding_within_the_cluster_lifted_off_and_frozen_eV": 2.03, "binding_of_that_frozen_cluster_to_the_slab_eV": 11.36, "distance_to_its_periodic_image_ang": 10.1, "atoms_from_its_middle_ang": ["Ta -1.15 -0.96 0.14", "Ta 1.15 0.96 -0.14"], "nearest_slab_atoms_ang": ["P 0.08 0.07 1.88", "P -3.13 -2.23 0.48", "P 0.98 3.30 0.35", "P -0.70 0.58 -1.76", "P 2.94 0.34 -1.83", "In 3.64 1.79 0.79", "In -1.38 2.11 0.58", "In -3.14 -1.15 -1.92", "In 0.00 -3.65 0.32", "In 1.19 -1.66 -1.70"]}}, "states_in_HSE06+D3(BJ)": {"lowest": {"moment_of_the_cell_muB": 0.0, "highest_filled_and_lowest_empty_level_on_the_mesh_from_the_vacuum_eV": [-4.95, -3.94]}, "clean slab": {"band_edges_from_the_vacuum_on_a_2x2_mesh_through_Gamma_eV": [-5.6, -3.9]}}, "lone_adatom": {"binding_against_the_free_atom_eV": {"r²SCAN+rVV10": 5.95, "rev-vdW-DF2": 6.07, "HSE06+D3(BJ)": 5.82}, "in_r²SCAN+rVV10": {"each_atom's_nearest_in_the_slab_ang": ["P 2.44, P 2.44, P 2.44"], "heights_over_the_clean_slab's_highest_atom_but_H_ang": [-0.43], "slab_bonds_parted": {"In–P": 3}, "largest_move_of_a_slab_atom_but_H_ang": 3.25, "bader_charge_e": 1.16, "atoms'_Hirshfeld_moments_muB": [1.7], "moment_of_the_cell_muB": 3.0, "highest_filled_and_lowest_empty_level_on_the_mesh_from_the_vacuum_eV": [-4.18, -3.71]}}, "free_atom's_unpaired_electrons": {"r²SCAN+rVV10": 3.0, "PBEsol": 3.0, "rev-vdW-DF2": 3.0, "HSE06+D3(BJ)": 3.0}, "bulk_metal_cohesive_energy_eV": {"r²SCAN+rVV10": 8.31, "PBEsol": 8.93, "rev-vdW-DF2": 8.26}, "clean_slab_in_r²SCAN+rVV10": {"band_edges_from_the_vacuum_on_a_2x2_mesh_through_Gamma_eV": [-5.41, -4.07]}, "notes_on_the_results": {"doubts": ["An atom of the lowest cluster lies 0.6 Å below the slab's highest atom but H, and so in the surface or a hollow of it.", "On the learned potentials, bonds of the slab parted under 75% of the clusters of four that were let down on it. Such structures are many, so a lower one may well have been missed, for the lone adatom too."]}, "run_times": ["relaxations with a learned potential, and not DFT, 3 runs (61 to 62 atoms): 7 to 13 s each on one shared H100.", "search for a cluster's structures on the learned potential PET-MAD-S v1.6.0, 2 runs (61 to 62 atoms): 286 to 373 s each on 8 vCPUs (AMD EPYC, Intel Xeon).", "search for a cluster's structures on the learned potential PET-OMat-S v1.0.0, 2 runs (61 to 62 atoms): 131 to 272 s each on 8 vCPUs (Intel Xeon).", "r²SCAN+rVV10 points of a first look at a cluster, in the DFT code, 8 runs (61 to 62 atoms): 210 to 366 s each on 8 vCPUs (AMD EPYC 9755).", "r²SCAN+rVV10 points of a first look at a cluster (first steps chosen on PET-MAD-S v1.6.0, corrected to them), in the DFT code, 5 runs (61 to 62 atoms): 124 to 476 s each on 8 vCPUs (AMD EPYC, AMD EPYC 9755, Intel Xeon).", "r²SCAN+rVV10 points of a first look at a cluster (first steps chosen on PET-OMat-S v1.0.0, corrected to them), in the DFT code, 3 runs (61 to 62 atoms): 302 to 371 s each on 8 vCPUs (AMD EPYC 9755, Intel Xeon).", "r²SCAN+rVV10 points that relax a cluster, in the DFT code, 2 runs (62 atoms): 48 to 67 s each on 8 vCPUs (AMD EPYC 9755).", "r²SCAN+rVV10 points that relax a cluster (first steps chosen on PET-MAD-S v1.6.0, corrected to them), in the DFT code (62 atoms): 198 s on 8 vCPUs (AMD EPYC 9755).", "r²SCAN+rVV10 points that relax a cluster, with the search for lower states, in the DFT code (62 atoms): 260 s on 16 vCPUs (AMD EPYC).", "PBEsol points that relax a cluster, with the search for lower states, in the DFT code (62 atoms): 230 s on 16 vCPUs (Intel Xeon).", "rev-vdW-DF2 points that relax a cluster, with the search for lower states, in the DFT code (62 atoms): 271 s on 16 vCPUs (AMD EPYC).", "HSE06+D3(BJ) single point of a cluster on its slab, with the search for lower states, in the DFT code, 2 runs (61 to 62 atoms): 1,478 to 1,750 s each on 32 vCPUs (AMD EPYC 9755).", "r²SCAN+rVV10 single points of a cluster lifted off its slab, with the search for lower states, in the DFT code (2 atoms): 436 s on 8 vCPUs (AMD EPYC 9755).", "r²SCAN+rVV10 relaxation of a clean slab (60 atoms): 79 s on 16 vCPUs (AMD EPYC).", "test of whether clusters break a slab's bonds, on the learned potential PET-MAD-S v1.6.0 (64 atoms): 264 s on 4 vCPUs (AMD EPYC).", "test of whether clusters break a slab's bonds, on the learned potential PET-OMat-S v1.0.0 (64 atoms): 77 s on 4 vCPUs (Intel Xeon).", "drawing of a cluster's random starts, 5 runs (61 to 63 atoms): 2 to 4 s each on 4 vCPUs (AMD EPYC).", "r²SCAN+rVV10 points that relax a cluster (first steps chosen on PET-OMat-S v1.0.0, corrected to them), in the DFT code (61 atoms): 296 s on 8 vCPUs (AMD EPYC 9755).", "r²SCAN+rVV10 points that relax a cluster, with the search for lower states (first steps chosen on PET-OMat-S v1.0.0, corrected to them), in the DFT code (61 atoms): 767 s on 16 vCPUs (Intel Xeon).", "PBEsol relaxation of a clean slab, 2 runs (60 atoms): 11 to 75 s each on 16 vCPUs (AMD EPYC).", "PBEsol points that relax a cluster, with the search for lower states (first steps chosen on PET-OMat-S v1.0.0, corrected to them), in the DFT code (61 atoms): 219 s on 16 vCPUs (Intel Xeon).", "rev-vdW-DF2 relaxation of a clean slab, 2 runs (60 atoms): 16 to 112 s each on 16 vCPUs (AMD EPYC).", "rev-vdW-DF2 points that relax a cluster, with the search for lower states (first steps chosen on PET-OMat-S v1.0.0, corrected to them), in the DFT code (61 atoms): 674 s on 16 vCPUs (Intel Xeon Platinum 8488C).", "r²SCAN+rVV10 single point of a clean slab, with the search for lower states, in the DFT code (60 atoms): 84 s on 16 vCPUs (AMD EPYC).", "r²SCAN+rVV10 states of a free atom in the DFT code (1 atoms): 49 s on 8 vCPUs (AMD EPYC).", "r²SCAN+rVV10 relaxation of a bulk metal in the DFT code (1 atoms): 12 s on 8 vCPUs (AMD EPYC).", "r²SCAN+rVV10 single point of a clean slab, for its band edges, in the DFT code (60 atoms): 10 s on one H200.", "PBEsol single point of a clean slab, with the search for lower states, in the DFT code (60 atoms): 40 s on 16 vCPUs (AMD EPYC).", "PBEsol states of a free atom in the DFT code (1 atoms): 16 s on 8 vCPUs (AMD EPYC).", "PBEsol relaxation of a bulk metal in the DFT code (1 atoms): 8 s on 8 vCPUs (AMD EPYC).", "rev-vdW-DF2 single point of a clean slab, with the search for lower states, in the DFT code (60 atoms): 50 s on 16 vCPUs (AMD EPYC).", "rev-vdW-DF2 states of a free atom in the DFT code (1 atoms): 31 s on 8 vCPUs (AMD EPYC).", "rev-vdW-DF2 relaxation of a bulk metal in the DFT code (1 atoms): 11 s on 8 vCPUs (AMD EPYC).", "HSE06+D3(BJ) single point of a clean slab, with the search for lower states, in the DFT code (60 atoms): 35 s on one H200.", "HSE06+D3(BJ) states of a free atom in the DFT code (1 atoms): 51 s on 8 vCPUs (AMD EPYC).", "HSE06+D3(BJ) single point of a clean slab, for its band edges, in the DFT code (60 atoms): 12 s on one H200."]}